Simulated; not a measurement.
{"formula": "LuGeTe3", "space_group": "P-31m", "property": "Bader charges", "method": {"name": "r²SCAN+rVV10, with Bader's analysis of the density", "program": "our DFT code", "known_error": "In our tests on over 100 crystals, our DFT code's and VASP's mean charges of an element differed by 0.01 e in the median, and by about 0.3 e at most, in perchlorates, where our DFT code's match a calculation with all the electrons."}, "notes": ["A Bader charge is not an oxidation state: in a salt it's usually smaller, and in an alloy it also counts how the atoms share the space.", "Our own script averages the atoms' charges, and gives any maximum of the density on a bond between two like atoms of a non-metal or metalloid to those atoms.", "The values leave out spin–orbit coupling.", "The remaining notes are on the crystal's structure and ground state.", "Without spin–orbit coupling, a narrow gap in r²SCAN+rVV10 of a compound of Sb, Te, Hg or Tl can be too wide as well as too narrow.", "With spin–orbit coupling a gap in r²SCAN+rVV10 is usually too narrow, so it needn't be nearer the real one than the gap without."], "values": {"mean_charges_e": {"Lu": 1.79, "Ge": 0.37, "Te": -0.72}, "mean_basin_volumes_Å3": {"Lu": 16.2, "Ge": 19.5, "Te": 42.5}}, "structure": {"cell": {"a": 7.215, "c": 7.241}, "sites": [["Lu", "2c", "1/3", "2/3", 0], ["Ge", "2e", 0, 0, 0.1657], ["Te", "6k", 0.3442, 0, 0.265]], "relaxed_in": "r²SCAN+rVV10", "starting_structure": "a guess, made by putting other elements into another crystal's structure, and relaxing or resizing it with learned potentials"}, "ground_state": {"method": "r²SCAN+rVV10", "program": "our DFT code", "energy_above_hull_meV_per_atom": 0, "magnetic_order": "none"}, "run_times": {"this_property": ["Our DFT code, r²SCAN+rVV10 single point with Bader charges (10 atoms, 5×5×5 k-mesh): 33 s on 4 vCPUs (Intel Xeon)."]}}